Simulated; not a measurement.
{"material": "P4₂/n Hf₃Ge(100) on P4/nmm WO₃(001)", "family": "metals on semiconductors and insulators", "design": {"substrate": "WO3", "film": "Hf3Ge", "fit": 1}, "method": "One abrupt interface between two stoichiometric slabs in vacuum, at 0 K, with the film strained to the substrate. Indices are on the axes of each space group's standard setting. Each crystal was relaxed beforehand in r²SCAN+rVV10 in VASP. The learned potential PET-MAD ranked its faces and endings, and with D3 chose the arrangement, and but for magnetic metals and some other magnets set the film's thinning and inner displacements and each slab's far face, which DFT holds as they are. r²SCAN+rVV10 in our DFT code (PAW, 480 eV, dipole correction) relaxed up to 6 Å on each side of the interface, and the same atoms of each slab alone, for up to three pairs of endings. The values are those of the pair with the highest work of separation less the cost of its two cuts, which is the potential's less what the bare slabs gain in DFT. Band edges are those of the unstrained bulk crystals in HSE06, plus any spin–orbit shift from r²SCAN in VASP, lined up by the atoms' potentials in each slab's middle, and followed to the interface along any field there.", "check_against_measurements": {"summary": "The barriers were compared with published measurements on 249 pairs, whatever face was measured and with a pair's two barriers related by its measured gap, and were 0.45 eV off for electrons and 0.53 for holes (root mean square), with the largest misses on wide gaps. Their differences between two substrates under one metal beat predicting none, though for electrons only narrowly without the gaps of over 5 eV, but those between two metals on one substrate didn't: they were 0.44 eV off against 0.38, though 70% of those measured at 0.2 eV or more had the right sign. The works were compared with those of 62 pairs, mostly from liquid drops on ceramics or glass and then raised by 28% (the median by which the solid metals' calculated surface energies exceed their liquids' measured surface tensions), and were 0.76 J/m² too high on average, most of all on nitrides, SiC and diamond, and their differences were worse than predicting none (1.04 against 0.54 J/m²). The dipole is unchecked. Where two metals' barriers were calculated to differ by 0.65 eV or more, the measured difference was typically a third of that, so a ranking of metals is the calculation's, and may not hold in real contacts. The 25 electron barriers that were calculated at 0.6 eV or less, with 1.5 eV or more for holes, were 0.5 eV too low on average. About a fifth of the library was added after this comparison: most of its magnets, ordered alloys and semimetals, every crystal of over 24 atoms, and those with Pr, Nd or a noble gas. Eleven electron barriers with those metals, seven of them Cr's, were then 0.77 eV off, or 0.43 without Cr on BN, which was 2.2 eV too low. Three more were stopped unfinished.", "properties": {"electron barrier": {"bar": "missed, with an error in a change of substrate of 0.63 eV, against a bar of 0.40 and 1.31 for predicting no change", "least_change_taken_as_resolved": "0.65 eV"}, "hole barrier": {"bar": "missed, with an error in a change of substrate of 0.80 eV, against a bar of 0.40 and 1.71 for predicting no change", "least_change_taken_as_resolved": "0.8 eV"}}, "failed": {"a barrier's change between two metals on one substrate": "an error of 0.44 eV, against a bar of 0.40 and 0.38 for predicting no change", "work of separation": "an error in a change of 1.04 J/m², against a bar of 0.45 and 0.54 for predicting no change"}}, "known_limit": "Against measurements of liquid metals on crystals with a gap, this method's works of separation did worse than predicting no change. They are those of ideal, clean faces, and can be many times the measured ones, above all on diamond, SiC and nitrides.", "warnings": ["Only those faces of Hf₃Ge that have small cells were tried, so it may have one of lower energy.", "Nothing tests how far the two crystals would react in time, or whether this interface could be grown. Other faces, endings or oxygen contents can give very different values."], "caution": "Some of these results are doubtful; see the notes after them.", "substrate": {"formula": "WO3", "space_group": "P4/nmm", "lattice_lengths_A": [5.302, 5.302, 3.92], "face": "(001)", "cells_in_the_ending": 1, "outer_planes_before_relaxing": "O, WO₄ at 2.0 Å, W at 2.3 Å (the cut goes through a plane of O₂, and leaves it partly filled, with O)", "on_the_relaxed_bare_face": "each element's outermost atom lies at a depth of 0.0 Å for O and 1.7 Å for W", "hse06_gap_eV": 1.66, "r2scan_rvv10_gap_without_spin_orbit_coupling_eV": 0.94, "spin_orbit_coupling_included": true, "bare_ionisation_energy_eV": 8.54, "bare_electron_affinity_eV": 6.88}, "film": {"formula": "Hf3Ge", "space_group": "P4_2/n", "lattice_lengths_A": [10.888, 10.888, 5.394], "face": "(100)", "cells_in_the_ending": 1, "outer_planes_before_relaxing": "Hf₂, Hf at 0.6 Å, HfGe at 1.2 Å, Hf at 1.5 Å", "on_the_relaxed_bare_face": "each element's outermost atom lies at a depth of 0.0 Å for Hf and 0.9 Å for Ge", "note": "The lattice lengths are the unstrained crystal's, and the bare levels the strained film's.", "bare_work_function_eV": 3.61}, "fit": "1 cell of Hf₃Ge(100) on 2 of WO₃(001), with [001] along [100], in 56.2 Å² and 144 atoms; the film is strained by −1.7% and −2.6% in the plane and +1.8% along its normal", "values": {"electron_barrier_eV": -0.82, "hole_barrier_eV": 2.48, "work_of_separation_J_per_m2": 3.77, "shortest_distance_across_A": 2.07, "interface_dipole_eV": -2.45}, "standard_errors": {"electron_barrier_eV": 0.82, "hole_barrier_eV": 0.82, "interface_dipole_eV": 0.82}, "definitions": {"electron_barrier_eV": "The substrate's conduction edge less the Fermi level.", "hole_barrier_eV": "The Fermi level less the substrate's valence edge.", "work_of_separation_J_per_m2": "The energy to part the interface into two relaxed slabs, with the film still strained.", "shortest_distance_across_A": "The shortest distance between an atom of the substrate and one of the film.", "interface_dipole_eV": "How far joining raises the film's levels against the substrate's, from where a common vacuum level puts them.", "standard_errors": "Rough allowances for tied endings, a field in a slab, charge in r²SCAN's bands or a semimetal's gap on the k-mesh. They aren't statistical, and leave out the method's own error."}, "search": ["the learned potential PET-MAD, with D3's dispersion, relaxed 30 placings of 3 pairs of endings, and has a work of separation of 3.54 J/m² for this one", "WO₃ ends, before relaxing and in one cell of its face, in O, WO₄ at 2.0 Å, W at 2.3 Å (the cut goes through a plane of O₂, and leaves it partly filled, with O)", "Hf₃Ge ends, before relaxing and in one cell of its face, in Hf₂, Hf at 0.6 Å, HfGe at 1.2 Å, Hf at 1.5 Å"], "other_endings": ["in the same DFT with Hf₃Ge ending in HfGe, Hf₂ at 0.7 Å, Hf at 1.2 Å, HfGe at 1.8 Å, which ranks 0.84 J/m² behind: electron barrier −0.91 eV, hole barrier 2.57 eV, dipole −2.25 eV and work of separation 2.88 J/m², with a bare work function of 3.72 eV for Hf₃Ge and Hf–O nearest across (its joined cell's furthest atom, of O, moved 0.70 Å; less sure, for charge in r²SCAN's own bands and a negative barrier)", "in the same DFT with Hf₃Ge ending in HfGe, HfGe at 0.8 Å, Hf₂ at 1.5 Å, Hf at 2.0 Å, which ranks 1.14 J/m² behind: electron barrier −0.86 eV, hole barrier 2.52 eV, dipole −1.95 eV and work of separation 2.62 J/m², with a bare work function of 4.07 eV for Hf₃Ge and Hf–O nearest across (its joined cell's furthest atom, of Ge, moved 0.89 Å; less sure, for charge in r²SCAN's own bands and a negative barrier)"], "bonding": "shortest distance across 2.07 Å (Hf–O, the film's atom first); contacts within 1.17 times their covalent radii and 0.7 Å of both atoms' shortest: Hf–O 30.2 per nm² at 2.07–2.77 Å, Ge–W 1.8 per nm² at 3.20 Å", "structure": {"cell_A": [[5.302, 0.0, 0.0], [0.0, 10.605, 0.0], [0.0, 0.0, 53.76]], "symbols": "O W O O O O W O O W O O O O W O O W O O O O W O O W O O O O W O O W O O O O W O O W O O O O W O O W O O O O W O O W O O O O W O O W O O O O W O O W O O O O W O O W O O O O W O O W O O O O W O Ge Hf Hf Ge Hf Hf Hf Hf Ge Hf Hf Ge Hf Hf Hf Hf Ge Hf Hf Ge Hf Hf Hf Hf Ge Hf Hf Ge Hf Hf Hf Hf Ge Hf Hf Ge Hf Hf Hf Hf Ge Hf Hf Ge Hf Hf Hf Hf", "substrate_atoms": 96, "positions_from_the_learned_potential_A": [[5.3, 2.65, 7.02], [0.01, 2.65, 8.7], [3.95, 1.3, 8.98], [1.35, 1.3, 8.98], [1.35, 4.01, 8.97], [3.94, 4.0, 8.97], [2.66, 0.0, 9.39], [5.3, 2.66, 11.02], [2.65, 10.6, 11.11], [0.0, 2.65, 12.78], [3.98, 1.33, 13.03], [1.33, 1.33, 13.03], [1.33, 3.98, 13.03], [3.98, 3.98, 13.03], [2.65, 0.0, 13.29], [0.0, 2.65, 14.95], [2.65, 0.0, 15.04], [0.0, 2.65, 16.7], [3.98, 1.33, 16.95], [1.33, 1.33, 16.95], [1.33, 3.98, 16.95], [3.98, 3.98, 16.95], [2.65, 0.0, 17.21], [0.0, 2.65, 18.87], [2.65, 0.0, 18.96], [0.0, 2.65, 20.62], [3.98, 1.33, 20.88], [1.33, 1.33, 20.88], [1.33, 3.98, 20.88], [3.98, 3.98, 20.88], [2.65, 0.0, 21.13], [0.0, 2.65, 22.79], [2.65, 0.0, 22.88], [0.0, 2.65, 24.54], [3.98, 1.33, 24.8], [1.33, 1.33, 24.8], [1.33, 3.98, 24.8], [3.98, 3.98, 24.8], [2.65, 10.59, 24.82], [0.17, 2.89, 26.83], [2.55, 10.51, 26.79], [5.27, 2.64, 28.52], [3.77, 1.55, 28.46], [1.06, 1.14, 29.0], [1.61, 3.67, 29.17], [4.12, 4.07, 29.21], [2.57, 0.09, 28.55], [3.12, 1.06, 30.97], [5.3, 7.95, 7.02], [0.01, 7.96, 8.7], [3.95, 6.6, 8.98], [1.35, 6.6, 8.98], [1.35, 9.31, 8.97], [3.94, 9.3, 8.97], [2.66, 5.3, 9.39], [5.3, 7.96, 11.02], [2.65, 5.3, 11.11], [0.0, 7.95, 12.78], [3.98, 6.63, 13.03], [1.33, 6.63, 13.03], [1.33, 9.28, 13.03], [3.98, 9.28, 13.03], [2.65, 5.3, 13.29], [0.0, 7.95, 14.95], [2.65, 5.3, 15.04], [0.0, 7.95, 16.7], [3.98, 6.63, 16.95], [1.33, 6.63, 16.95], [1.33, 9.28, 16.95], [3.98, 9.28, 16.95], [2.65, 5.3, 17.21], [0.0, 7.95, 18.87], [2.65, 5.3, 18.96], [0.0, 7.95, 20.62], [3.98, 6.63, 20.88], [1.33, 6.63, 20.88], [1.33, 9.28, 20.88], [3.98, 9.28, 20.88], [2.65, 5.3, 21.13], [0.0, 7.95, 22.79], [2.65, 5.3, 22.88], [0.0, 7.95, 24.54], [3.98, 6.63, 24.8], [1.33, 6.63, 24.8], [1.33, 9.28, 24.8], [3.98, 9.28, 24.8], [2.66, 5.3, 24.81], [5.18, 8.02, 26.84], [2.74, 5.23, 26.87], [5.19, 7.94, 28.6], [3.66, 6.85, 29.27], [1.09, 6.4, 28.73], [1.55, 9.03, 28.94], [4.13, 9.6, 29.06], [2.58, 5.27, 28.64], [2.55, 5.48, 30.94], [2.95, 6.32, 46.74], [0.29, 7.02, 46.51], [0.29, 10.18, 45.98], [2.89, 0.3, 45.96], [4.17, 4.38, 45.24], [1.6, 2.49, 44.95], [3.1, 8.38, 44.94], [1.62, 5.63, 44.28], [0.48, 8.23, 44.1], [4.32, 1.38, 43.88], [1.68, 10.59, 43.19], [0.15, 3.76, 42.96], [4.31, 6.37, 42.79], [2.84, 3.64, 42.31], [4.45, 9.48, 41.96], [1.75, 7.53, 41.69], [3.17, 1.17, 41.21], [0.48, 1.84, 41.04], [0.48, 4.83, 40.47], [3.17, 5.51, 40.3], [1.8, 9.76, 39.83], [4.47, 7.78, 39.57], [2.84, 3.04, 39.21], [4.35, 0.31, 38.77], [0.15, 2.92, 38.5], [1.7, 6.69, 38.34], [4.3, 5.29, 37.63], [0.54, 9.06, 37.47], [1.65, 1.06, 37.2], [3.16, 8.94, 36.76], [1.53, 4.19, 36.4], [4.19, 2.22, 36.16], [2.86, 6.46, 35.61], [0.25, 7.14, 35.48], [0.21, 10.11, 34.92], [2.82, 0.19, 34.8], [4.27, 4.48, 34.28], [1.57, 2.53, 34.12], [3.2, 8.34, 33.6], [1.75, 5.58, 33.02], [0.59, 8.2, 32.94], [4.28, 1.45, 32.93], [1.68, 0.18, 32.18], [0.18, 3.62, 31.94], [4.46, 6.37, 31.47], [2.82, 3.3, 31.0], [4.41, 9.63, 31.11], [1.91, 7.68, 30.56]], "relaxed_positions_A": [[5.3, 2.65, 7.02], [0.01, 2.65, 8.7], [3.95, 1.3, 8.98], [1.35, 1.3, 8.98], [1.35, 4.01, 8.97], [3.94, 4.0, 8.97], [2.66, 0.0, 9.39], [5.3, 2.66, 11.02], [2.65, 10.6, 11.11], [0.0, 2.65, 12.78], [3.98, 1.33, 13.03], [1.33, 1.33, 13.03], [1.33, 3.98, 13.03], [3.98, 3.98, 13.03], [2.65, 0.0, 13.29], [0.0, 2.65, 14.95], [2.65, 0.0, 15.04], [0.0, 2.65, 16.7], [3.98, 1.33, 16.95], [1.33, 1.33, 16.95], [1.33, 3.98, 16.95], [3.98, 3.98, 16.95], [2.65, 0.0, 17.21], [0.0, 2.65, 18.87], [2.65, 0.0, 18.96], [0.0, 2.65, 20.62], [3.98, 1.33, 20.88], [1.33, 1.33, 20.88], [1.33, 3.98, 20.88], [3.98, 3.98, 20.88], [2.65, 0.0, 21.13], [0.0, 2.65, 22.79], [2.65, 0.0, 22.88], [0.0, 2.65, 24.54], [3.98, 1.33, 24.8], [1.33, 1.33, 24.8], [1.33, 3.98, 24.8], [3.98, 3.98, 24.8], [2.65, 10.61, 25.06], [0.09, 2.73, 26.75], [2.67, 10.63, 26.87], [5.45, 2.68, 28.48], [3.8, 1.75, 28.78], [1.16, 1.2, 28.94], [1.77, 3.71, 28.82], [4.31, 4.31, 28.87], [2.74, 0.03, 28.9], [3.3, 0.84, 30.89], [5.3, 7.95, 7.02], [0.01, 7.96, 8.7], [3.95, 6.6, 8.98], [1.35, 6.6, 8.98], [1.35, 9.31, 8.97], [3.94, 9.3, 8.97], [2.66, 5.3, 9.39], [5.3, 7.96, 11.02], [2.65, 5.3, 11.11], [0.0, 7.95, 12.78], [3.98, 6.63, 13.03], [1.33, 6.63, 13.03], [1.33, 9.28, 13.03], [3.98, 9.28, 13.03], [2.65, 5.3, 13.29], [0.0, 7.95, 14.95], [2.65, 5.3, 15.04], [0.0, 7.95, 16.7], [3.98, 6.63, 16.95], [1.33, 6.63, 16.95], [1.33, 9.28, 16.95], [3.98, 9.28, 16.95], [2.65, 5.3, 17.21], [0.0, 7.95, 18.87], [2.65, 5.3, 18.96], [0.0, 7.95, 20.62], [3.98, 6.63, 20.88], [1.33, 6.63, 20.88], [1.33, 9.28, 20.88], [3.98, 9.28, 20.88], [2.65, 5.3, 21.13], [0.0, 7.95, 22.79], [2.65, 5.3, 22.88], [0.0, 7.95, 24.54], [3.98, 6.63, 24.8], [1.33, 6.63, 24.8], [1.33, 9.28, 24.8], [3.98, 9.28, 24.8], [2.65, 5.31, 24.85], [5.25, 7.7, 26.66], [2.63, 5.42, 26.82], [5.39, 8.01, 28.37], [3.71, 7.07, 29.03], [1.04, 6.35, 29.24], [1.74, 8.95, 28.51], [4.48, 9.63, 28.73], [2.71, 5.39, 28.61], [2.92, 5.16, 30.77], [3.15, 6.1, 46.5], [0.49, 6.8, 46.27], [0.5, 9.97, 45.74], [3.1, 0.09, 45.72], [4.38, 4.16, 45.0], [1.81, 2.27, 44.71], [3.31, 8.16, 44.7], [1.82, 5.41, 44.03], [0.69, 8.01, 43.86], [4.52, 1.16, 43.64], [1.89, 10.37, 42.94], [0.36, 3.55, 42.72], [4.51, 6.16, 42.55], [3.05, 3.42, 42.07], [4.66, 9.27, 41.72], [1.96, 7.31, 41.45], [3.38, 0.95, 40.97], [0.69, 1.63, 40.8], [0.69, 4.61, 40.23], [3.38, 5.3, 40.06], [2.0, 9.54, 39.59], [4.68, 7.57, 39.33], [3.05, 2.82, 38.97], [4.56, 0.09, 38.53], [0.36, 2.7, 38.26], [1.91, 6.47, 38.1], [4.51, 5.07, 37.39], [0.75, 8.84, 37.23], [1.86, 0.84, 36.96], [3.37, 8.73, 36.52], [1.74, 3.97, 36.16], [4.39, 2.02, 35.91], [3.07, 6.24, 35.34], [0.47, 6.94, 35.26], [0.36, 9.89, 34.67], [2.96, -0.04, 34.55], [4.59, 4.28, 34.07], [1.66, 2.29, 33.89], [3.38, 8.12, 33.35], [2.04, 5.33, 32.73], [0.74, 7.91, 32.69], [4.38, 1.36, 32.75], [1.78, -0.04, 31.98], [0.41, 3.41, 31.58], [4.8, 6.17, 30.85], [3.07, 3.01, 30.44], [4.6, 9.55, 30.88], [2.14, 8.01, 30.39]], "largest_force_eV_per_A": 0.054}, "notes_on_the_results": {"warnings": ["Alone, the slab of WO₃ carries a field, by which its bare levels were moved 0.13 eV.", "WO₃'s bare levels, and so the dipole, are those of its partly filled plane, and may be far from a real surface's. So may the line-up, where the crystals hardly bond.", "The Fermi level has reached r²SCAN's own conduction band, whose carriers hold it back, so the barriers are less sure. The edges are read just behind the relaxed atoms.", "A negative barrier's size isn't reliable, since the edges were corrected after the charge had settled, and the k-mesh misses the band's extremum. It means that there is little or no barrier, and that the other is about the gap."]}, "run_times": ["structure search with the learned potential PET-MAD and D3 (144 atoms): 523 s on 16 vCPUs (AMD EPYC).", "r²SCAN+rVV10 potentials and edges of a bulk crystal in our DFT code (8 atoms): 8 s on 16 vCPUs (Intel Xeon).", "HSE06 band edges of a bulk crystal in our DFT code (8 atoms): 5 s on 16 vCPUs (AMD EPYC).", "r²SCAN+rVV10 relaxation of a slab in our DFT code, 7 runs (48 to 144 atoms): 144 to 2,267 s each on 16 vCPUs (AMD EPYC).", "r²SCAN+rVV10 single point of a slab in our DFT code, 3 runs (144 atoms): 271 to 380 s each on 60 vCPUs (AMD EPYC, Intel Xeon).", "r²SCAN+rVV10 single point of a slab in our DFT code, 4 runs (48 to 96 atoms): 124 to 151 s each on 16 vCPUs (AMD EPYC)."]}